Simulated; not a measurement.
{"series": "Local modes of Ga_Al–N_O in α-Al₂O₃, by charge", "what_changes": "the charge", "about": "These values are gathered from the members' own records, and the series may have further members that aren't given here. A pair of members is compared in the methods that have both. The methods disagree on it if two put it in opposite orders, each by more than any stated margin, and it's otherwise too close to tell if one is within that margin. Signs are counted likewise. A percentage is null where the mean size is within the margin. Agreement between methods doesn't show that they're right.", "quantities": [{"quantity": "the harmonic wavenumber of the highest local vibrational mode of the defect's light atoms and their neighbours, in cm⁻¹", "methods_and_checks": ["Plane-wave PAW DFT in VASP, by finite displacements, in cells of 64 to 224 sites. Each method relaxes the defect itself, on one fixed lattice. A mode counts as local only outside the host's phonon bands, so a defect with none may still vibrate faster than one whose mode lies in a gap between them. Another method's value is for the mode that is highest in r²SCAN, though it may not be that method's own highest. It's r²SCAN's value times their ratio, which may be from a smaller cell or fewer k-points. A small v is a vacancy. For modes of heavier atoms, r²SCAN passed a check against 45 measured lines in semiconductors, with none in an oxide. It found no mode for one. Its harmonic values of the rest were 2.0% off on average and 9% at worst, and its changes between defects in one host were 8% off, with the right sign in 269 of the 270 that were over 3%. HSE06 was about 2% off, and PBEsol and RPBE 3 to 4% too low."], "members": [{"member": "-1", "note": "In r²SCAN it lies 8% above the host's phonon bands. The light atom with the largest share is N (78%), which is nearest to Al at 1.82 Å and Ga at 1.83 Å.", "r²SCAN": 948.0, "HSE06": 946.0, "PBEsol": 931.0, "RPBE": 940.0}, {"member": "+2", "note": "In r²SCAN no such mode was found."}, {"member": "+3", "note": "In r²SCAN it lies 1% above the host's phonon bands, but so near them that the longest longitudinal optical waves, which the cell lacks, may reach it. The light atom with the largest share is N (56%), which is nearest to O at 1.48 Å and O at 1.51 Å.", "r²SCAN": 890.0, "HSE06": 965.0, "PBEsol": 887.0, "RPBE": 865.0}, {"member": "+4", "note": "In r²SCAN it lies 18% above the host's phonon bands. The light atom with the largest share is N (59%), which is nearest to O at 1.37 Å and O at 1.39 Å.", "r²SCAN": 1035.0, "HSE06": 1139.0, "PBEsol": 1010.0, "RPBE": 981.0}], "agreement": {"margin": 10.0, "all methods": {"on_each_member's_sign": {"agree": 3, "disagree": 0}, "on_each_pair's_order": {"agree": 2, "disagree": 1}}, "HSE06 against r²SCAN": {"on_each_member's_sign": {"agree": 3, "disagree": 0}, "on_each_pair's_order": {"agree": 2, "disagree": 1}, "mean_difference": 59.0, "mean_absolute_difference_as_percent_of_the_mean_size": 6.3, "mean_absolute_difference_in_changes_between_members_as_percent_of_their_mean_size": 73.1}, "PBEsol against r²SCAN": {"on_each_member's_sign": {"agree": 3, "disagree": 0}, "on_each_pair's_order": {"agree": 3, "disagree": 0}, "mean_difference": -15.0, "mean_absolute_difference_as_percent_of_the_mean_size": 1.6, "mean_absolute_difference_in_changes_between_members_as_percent_of_their_mean_size": 15.2}, "RPBE against r²SCAN": {"on_each_member's_sign": {"agree": 3, "disagree": 0}, "on_each_pair's_order": {"agree": 3, "disagree": 0}, "mean_difference": -29.0, "mean_absolute_difference_as_percent_of_the_mean_size": 3.0, "mean_absolute_difference_in_changes_between_members_as_percent_of_their_mean_size": 31.7}}}]}